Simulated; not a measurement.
{"formula": "La7AsN5", "space_group": "Cmcm", "property": "plasma frequency and Fermi velocity", "method": {"name": "r²SCAN", "program": "The DFT code and BoltzTraP2 26.3.1", "known_error": "In our tests on 28 metals, its plasma frequencies missed the measured ones by 13% in the median and were mostly too high, most of all in the magnets Fe and FeSn, at 1.7 and 2.6 times the measured."}, "notes": ["BoltzTraP2 interpolated the bands from 531 irreducible k-points. The sums over the Fermi surface are at 300 K, without spin–orbit coupling. The plasma frequency is Drude's, unscreened. All electrons are taken to have one mean free path λ, which isn't calculated. Correlations that make electrons heavier are left out."], "values": {"plasma_frequency_eV": 2.23, "rms_fermi_velocity_1e5_m_per_s": 3.74, "resistivity_times_mean_free_path_1e-16_ohm_m2": 39.7, "lowest_plasma_frequency_eV": 1.16, "highest_plasma_frequency_eV": 2.8, "resistivity_times_mean_free_path_along_best_axis_1e-16_ohm_m2": 26.6, "resistivity_times_mean_free_path_along_worst_axis_1e-16_ohm_m2": 124}, "structure": {"cell": {"a": 3.86, "b": 12.508, "c": 22.567}, "sites": [["La", "4c", 0, 0.4889, 0.25], ["La", "8f", 0, 0.0835, 0.6023], ["La", "8f", 0, 0.1813, 0.1636], ["La", "8f", 0, 0.3629, 0.5316], ["As", "4c", 0, 0.8036, 0.25], ["N", "4a", 0, 0, 0], ["N", "8f", 0, 0.2772, 0.0725], ["N", "8f", 0, 0.4466, 0.6419]], "relaxed_in": "r²SCAN", "starting_structure": "a guess, made by putting other elements into another crystal's structure, and relaxing or resizing it with learned potentials"}, "ground_state": {"method": "r²SCAN", "program": "dft", "energy_above_hull_meV_per_atom": 9, "magnetic_order": "none"}, "notes_on_the_results": {"notes": ["The plasma frequency is 2.80 eV along b, 2.39 along a and 1.16 along c, with a root mean square of 2.23. On their own k-mesh, these sums have 0.28 states per eV and atom at the Fermi level.", "The resistivity times λ is 26.6 × 10⁻¹⁶ Ω m² along b, 33.4 along a and 124 along c, with a harmonic mean of 39.7."]}, "run_times": {"this_property": ["r²SCAN single point with band energies, 7 runs (26 atoms, 80 k-points): from 29 s (bands at 44 k-points) to 99 s (bands at 531 k-points) on 16 vCPUs (AMD EPYC), summing to 8.1 min.", "BoltzTraP2, band interpolation and Boltzmann transport, 4 runs (26 atoms, 10 bands): from 2 s (226 irreducible k-points) to 6 s (531 irreducible k-points) on 4 vCPUs (AMD EPYC), summing to 14 s.", "Together these used 2.2 vCPU-hours."]}}